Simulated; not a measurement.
{"material": "I4/mmm Ba₂ZrO₄(110) on P-4m2 CdZnTe₂(100) [zincblende (110)]", "family": "junctions of semiconductors and insulators", "design": {"substrate": "CdZnTe2", "film": "Ba2ZrO4", "fit": 1}, "method": "One abrupt interface between two stoichiometric slabs in vacuum, at 0 K, with the film strained to the substrate. Indices are on the axes of each space group's standard setting. Each crystal was relaxed beforehand in r²SCAN+rVV10 in VASP. The learned potential PET-MAD ranked its faces and endings, and with D3 chose the arrangement, and but for magnetic metals and some other magnets set the film's thinning and inner displacements and each slab's far face, which DFT holds as they are. r²SCAN+rVV10 in our DFT code (PAW, 480 eV, dipole correction) relaxed up to 6 Å on each side of the interface, and the same atoms of each slab alone, for up to three pairs of endings. The values are those of the pair with the highest work of separation less the cost of its two cuts, which is the potential's less what the bare slabs gain in DFT. Band edges are those of the unstrained bulk crystals in HSE06, plus any spin–orbit shift from r²SCAN in VASP, lined up by the atoms' potentials in each slab's middle, and followed to the interface along any field there.", "check_against_measurements": {"summary": "The valence offsets were compared with published measurements on 103 pairs, whatever face was measured, and the conduction offsets on 40, many of them derived from measured gaps. They were 0.91 and 0.93 eV off (root mean square). Half of the valence offsets were within 0.38 eV, but 19 missed by over 1 eV, and the worst by 3.9 eV. Sorted afterwards, those with a face that is said to be made neutral by a partly filled plane, or with a warning of a field, did no better than predicting no change, and those with a gap of over 6 eV were about 1.2 eV off. The work and the dipole are unchecked. About a fifth of the library was added after this comparison: most of its magnets, ordered alloys and semimetals, every crystal of over 24 atoms, and those with Pr, Nd or a noble gas.", "properties": {"valence offset": {"bar": "missed, with a mean error in a change of 0.92 eV, against a bar of 0.35 and 1.76 for predicting no change", "least_change_taken_as_resolved": "0.95 eV"}, "conduction offset": {"bar": "missed, with a mean error in a change of 0.70 eV, against a bar of 0.35 and 1.42 for predicting no change", "least_change_taken_as_resolved": "0.95 eV"}}}, "known_limit": "Our DFT code often warns that a k-mesh, which is shifted off Γ, lacks the crystal's symmetry. For 107 bulk crystals with that warning, the HSE06 gaps were within 0.1 eV of VASP's. Its effect on the slabs is untested.", "warnings": ["Under this face, CdZnTe₂'s ordered cell has planes with unlike shares of Cd and Zn, where a random alloy's are alike. So its bare levels and the values belong to this ordering and ending, and needn't be the alloy's.", "CdZnTe₂ is a small ordered cell, which stands for a crystal whose mixed atoms are usually disordered. Its gap and band edges may differ from a random one's by a few tenths of an eV.", "Nothing tests how far the two crystals would react in time, or whether this interface could be grown. Other faces, endings or oxygen contents can give very different values."], "caution": "Some of these results are doubtful; see the notes after them.", "substrate": {"formula": "CdZnTe2", "space_group": "P-4m2", "lattice_lengths_A": [4.431, 4.431, 6.381], "face": "(100)", "cells_in_the_ending": 1, "outer_planes_before_relaxing": "ZnTe, CdTe at 2.2 Å", "on_the_relaxed_bare_face": "each element's outermost atom lies at a depth of 0.0 Å for Te, 0.8 Å for Zn and 2.3 Å for Cd", "hse06_gap_eV": 1.53, "r2scan_rvv10_gap_without_spin_orbit_coupling_eV": 1.36, "spin_orbit_coupling_included": true, "bare_ionisation_energy_eV": 5.42, "bare_electron_affinity_eV": 3.89}, "film": {"formula": "Ba2ZrO4", "space_group": "I4/mmm", "lattice_lengths_A": [4.182, 4.182, 13.431], "face": "(110)", "cells_in_the_ending": 1, "outer_planes_before_relaxing": "O, Ba₂ZrO₂ at 1.5 Å, O₂ at 3.0 Å (the cut goes through a plane of O₂, and leaves it partly filled, with O)", "on_the_relaxed_bare_face": "each element's outermost atom lies at a depth of 0.0 Å for O, 1.1 Å for Ba and 1.1 Å for Zr", "note": "The lattice lengths are the unstrained crystal's, and the bare levels the strained film's.", "hse06_gap_eV": 4.61, "r2scan_rvv10_gap_without_spin_orbit_coupling_eV": 3.61, "spin_orbit_coupling_included": true, "bare_ionisation_energy_eV": 6.49, "bare_electron_affinity_eV": 1.88}, "fit": "3 cells of Ba₂ZrO₄(110) on 4 of CdZnTe₂(100), with [3-31] along [021], in 113.1 Å² and 227 atoms; the film is strained by −0.1% and −5.0% in the plane and +2.0% along its normal", "values": {"valence_offset_eV": -1.91, "conduction_offset_eV": 1.17, "work_of_separation_J_per_m2": 0.66, "shortest_distance_across_A": 1.91, "interface_dipole_eV": -0.84, "alignment": "straddling (type I), with the lower conduction edge in CdZnTe₂ and the higher valence edge in CdZnTe₂"}, "standard_errors": {}, "definitions": {"valence_offset_eV": "The film's valence edge less the substrate's.", "conduction_offset_eV": "The film's conduction edge less the substrate's.", "work_of_separation_J_per_m2": "The energy to part the interface into two relaxed slabs, with the film still strained.", "shortest_distance_across_A": "The shortest distance between an atom of the substrate and one of the film.", "interface_dipole_eV": "How far joining raises the film's levels against the substrate's, from where a common vacuum level puts them."}, "search": ["the learned potential PET-MAD, with D3's dispersion, relaxed 32 placings of 2 pairs of endings, and has a work of separation of 0.70 J/m² for this one", "CdZnTe₂ ends, before relaxing and in one cell of its face, in ZnTe, CdTe at 2.2 Å", "Ba₂ZrO₄ ends, before relaxing and in one cell of its face, in O, Ba₂ZrO₂ at 1.5 Å, O₂ at 3.0 Å (the cut goes through a plane of O₂, and leaves it partly filled, with O)", "CdZnTe₂'s indices are on its ordered cell's axes, and its (100) is the (110) face of its parent zincblende"], "other_endings": ["in the same DFT with CdZnTe₂ ending in CdTe, ZnTe at 2.2 Å, which ranks 0.02 J/m² behind: valence offset −1.88 eV, conduction offset +1.20 eV, dipole −0.71 eV and work of separation 0.64 J/m², with a bare ionisation energy of 5.32 eV for CdZnTe₂ and O–Cd nearest across (its joined cell's furthest atom, of Cd, moved 0.85 Å)"], "bonding": "shortest distance across 1.91 Å (O–Zn, the film's atom first); contacts within 1.17 times their covalent radii and 0.7 Å of both atoms' shortest: O–Zn 2.7 per nm² at 1.91–1.96 Å, Ba–Te 7.1 per nm² at 3.43–4.04 Å", "structure": {"cell_A": [[8.861, 6.381, 0.0], [-8.861, 6.381, 0.0], [0.0, 0.0, 56.0]], "symbols": "Cd Te Zn Te Cd Te Zn Te Cd Te Zn Te Cd Te Zn Te Cd Te Zn Te Cd Te Zn Te Cd Te Zn Te Cd Te Zn Te Cd Te Zn Te Cd Te Zn Te Cd Te Zn Te Cd Te Zn Te Cd Te Zn Te Cd Te Zn Te Cd Te Zn Te Cd Te Zn Te Cd Te Zn Te Cd Te Zn Te Cd Te Zn Te Cd Te Zn Te O Ba Ba Zr O O O O Ba Ba Zr O O O O Ba Ba Zr O O O O Ba Ba Zr O O O O Ba Ba Zr O O O O Ba Ba Zr O O O O Ba Ba Zr O O O O Ba Ba Zr O O O O Ba Ba Zr O O O O Ba Ba Zr O O O O Ba Ba Zr O O O O Ba Ba Zr O O O O Ba Ba Zr O O O O Ba Ba Zr O O O O Ba Ba Zr O O O O Ba Ba Zr O O O O Ba Ba Zr O O O O Ba Ba Zr O O O O Ba Ba Zr O O O O Ba Ba Zr O O O O Ba Ba Zr O O O", "substrate_atoms": 80, "positions_from_the_learned_potential_A": [[-4.43, 5.92, 7.51], [-2.22, 10.85, 6.79], [-2.22, 9.61, 9.09], [-4.43, 8.13, 9.15], [-4.43, 6.38, 11.36], [-2.22, 11.03, 11.36], [-2.22, 9.57, 13.57], [-4.43, 8.11, 13.57], [-4.43, 6.38, 15.79], [-2.22, 11.03, 15.79], [-2.22, 9.57, 18.0], [-4.43, 8.11, 18.0], [-4.43, 6.38, 20.22], [-2.22, 11.03, 20.22], [-2.19, 9.63, 22.45], [-4.39, 8.12, 22.42], [-4.45, 6.23, 24.48], [6.68, 4.81, 24.65], [-2.27, 9.08, 26.13], [-4.31, 7.7, 26.83], [-0.0, 12.3, 7.51], [2.21, 4.46, 6.79], [2.21, 3.23, 9.09], [-0.0, 1.75, 9.15], [0.0, 0.0, 11.36], [2.22, 4.65, 11.36], [2.22, 3.19, 13.57], [-0.0, 1.73, 13.57], [0.0, 0.0, 15.79], [2.22, 4.65, 15.79], [2.22, 3.19, 18.0], [-0.0, 1.73, 18.0], [0.0, 0.0, 20.22], [2.22, 4.65, 20.22], [2.25, 3.18, 22.43], [0.01, 1.74, 22.43], [0.07, 0.27, 24.81], [2.36, 4.61, 24.69], [2.72, 3.17, 26.89], [0.21, 1.98, 27.05], [-0.0, 5.92, 7.51], [2.21, 10.85, 6.79], [2.21, 9.61, 9.09], [-0.0, 8.13, 9.15], [0.0, 6.38, 11.36], [2.22, 11.03, 11.36], [2.22, 9.57, 13.57], [0.0, 8.11, 13.57], [0.0, 6.38, 15.79], [2.22, 11.03, 15.79], [2.22, 9.57, 18.0], [0.0, 8.11, 18.0], [0.0, 6.38, 20.22], [2.22, 11.03, 20.22], [2.16, 9.56, 22.42], [-0.03, 8.08, 22.44], [0.02, 6.13, 24.48], [2.08, 11.09, 24.58], [1.82, 9.68, 26.76], [-0.08, 7.85, 26.67], [4.43, 5.92, 7.51], [-2.22, 4.46, 6.79], [-2.22, 3.23, 9.09], [4.43, 8.13, 9.15], [4.43, 6.38, 11.36], [-2.22, 4.65, 11.36], [-2.22, 3.19, 13.57], [4.43, 8.11, 13.57], [4.43, 6.38, 15.79], [-2.22, 4.65, 15.79], [-2.22, 3.19, 18.0], [4.43, 8.11, 18.0], [4.43, 6.38, 20.22], [-2.22, 4.65, 20.22], [-2.23, 3.15, 22.4], [4.39, 8.11, 22.41], [4.4, 6.53, 24.72], [-2.24, 4.52, 24.64], [-2.32, 3.18, 26.94], [4.14, 8.26, 26.88], [0.39, 10.26, 49.21], [-3.73, 5.83, 48.07], [-0.77, 8.31, 48.07], [4.97, 3.88, 48.13], [-3.32, 8.33, 48.26], [-0.37, 5.81, 48.25], [-2.1, 10.26, 46.57], [0.9, 10.26, 46.48], [-0.65, 5.72, 45.02], [-3.6, 8.41, 45.02], [-0.69, 10.26, 45.08], [-0.61, 8.19, 45.09], [-3.56, 5.95, 45.09], [0.84, 10.26, 43.53], [-2.12, 10.26, 43.53], [-3.6, 5.74, 42.03], [-0.64, 8.39, 42.03], [5.27, 3.88, 42.03], [-3.6, 8.2, 42.03], [-0.64, 5.94, 42.02], [-2.12, 10.26, 40.52], [0.83, 10.26, 40.52], [-0.64, 5.74, 39.01], [-3.59, 8.39, 39.01], [-0.64, 10.26, 39.01], [-0.64, 8.2, 39.01], [-3.59, 5.94, 39.01], [0.84, 10.26, 37.5], [-2.12, 10.26, 37.5], [-3.6, 5.74, 35.99], [-0.64, 8.39, 35.99], [5.27, 3.88, 35.99], [-3.6, 8.2, 36.0], [-0.64, 5.94, 35.99], [-2.12, 10.26, 34.49], [0.83, 10.26, 34.49], [-0.63, 5.8, 33.02], [-3.62, 8.47, 32.96], [-0.7, 10.37, 32.94], [-0.62, 8.28, 32.8], [-3.59, 5.99, 33.04], [0.81, 10.42, 31.41], [-2.11, 10.49, 31.44], [-3.62, 5.9, 29.87], [-0.74, 8.41, 30.05], [4.95, 4.0, 29.91], [-3.38, 8.44, 30.09], [-0.51, 5.88, 29.92], [1.13, 10.39, 28.42], [-2.56, 3.88, 49.21], [2.18, 5.83, 48.07], [5.13, 8.31, 48.07], [2.02, 10.26, 48.13], [2.59, 8.33, 48.26], [5.54, 5.81, 48.25], [-5.05, 3.88, 46.57], [-2.06, 3.88, 46.48], [5.26, 5.72, 45.02], [2.31, 8.41, 45.02], [-3.64, 3.88, 45.08], [5.3, 8.19, 45.09], [2.35, 5.95, 45.09], [-2.12, 3.88, 43.53], [-5.07, 3.88, 43.53], [2.31, 5.74, 42.03], [5.27, 8.39, 42.03], [2.31, 10.26, 42.03], [2.31, 8.2, 42.03], [5.27, 5.94, 42.02], [-5.07, 3.88, 40.52], [-2.12, 3.88, 40.52], [5.26, 5.74, 39.01], [2.31, 8.39, 39.01], [-3.6, 3.88, 39.01], [5.26, 8.2, 39.01], [2.31, 5.94, 39.01], [-2.12, 3.88, 37.5], [-5.07, 3.88, 37.5], [2.31, 5.74, 35.99], [5.27, 8.39, 35.99], [2.31, 10.26, 35.99], [2.31, 8.2, 36.0], [5.27, 5.94, 35.99], [-5.07, 3.88, 34.49], [-2.12, 3.88, 34.49], [5.26, 5.78, 33.13], [2.28, 8.4, 32.98], [-3.62, 3.93, 32.99], [5.33, 8.23, 32.92], [2.28, 6.0, 33.31], [-2.07, 4.02, 31.55], [-4.92, 3.87, 31.38], [1.97, 6.11, 29.0], [5.25, 8.16, 30.12], [2.24, 10.28, 30.07], [2.44, 8.23, 30.23], [5.73, 5.72, 29.38], [-2.39, 3.8, 28.75], [3.35, 3.88, 49.21], [8.09, 5.83, 48.07], [2.18, 1.93, 48.07], [-0.94, 3.88, 48.13], [-0.37, 1.95, 48.26], [-6.28, 5.81, 48.25], [0.86, 3.88, 46.57], [3.85, 3.88, 46.48], [-6.55, 5.72, 45.02], [-0.64, 2.03, 45.02], [2.27, 3.88, 45.08], [2.35, 1.81, 45.09], [8.26, 5.95, 45.09], [3.79, 3.88, 43.53], [0.83, 3.88, 43.53], [-0.64, 12.12, 42.03], [2.31, 2.01, 42.03], [-0.64, 3.88, 42.03], [-0.64, 1.82, 42.03], [-6.55, 5.94, 42.02], [0.84, 3.88, 40.52], [3.79, 3.88, 40.52], [-6.55, 5.74, 39.01], [-0.64, 2.01, 39.01], [2.31, 3.88, 39.01], [2.31, 1.82, 39.01], [8.22, 5.94, 39.01], [3.79, 3.88, 37.5], [0.83, 3.88, 37.5], [-0.64, 12.12, 35.99], [2.31, 2.01, 35.99], [-0.64, 3.88, 35.99], [-0.64, 1.82, 36.0], [-6.55, 5.94, 35.99], [0.84, 3.88, 34.49], [3.79, 3.88, 34.49], [-6.55, 5.81, 33.02], [-0.64, 2.03, 33.02], [2.26, 4.0, 32.94], [2.41, 1.91, 32.85], [8.3, 5.99, 33.25], [3.82, 4.2, 31.51], [0.89, 3.98, 31.4], [-0.61, 12.22, 29.51], [2.19, 1.94, 30.08], [-0.83, 3.87, 30.05], [-0.59, 1.84, 30.35], [-6.2, 5.9, 30.14], [3.31, 3.91, 28.64]], "relaxed_positions_A": [[-4.43, 5.92, 7.51], [-2.22, 10.85, 6.79], [-2.22, 9.61, 9.09], [-4.43, 8.13, 9.15], [-4.43, 6.38, 11.36], [-2.22, 11.03, 11.36], [-2.22, 9.57, 13.57], [-4.43, 8.11, 13.57], [-4.43, 6.38, 15.79], [-2.22, 11.03, 15.79], [-2.22, 9.57, 18.0], [-4.43, 8.11, 18.0], [-4.43, 6.38, 20.22], [-2.22, 11.03, 20.22], [-2.2, 9.63, 22.46], [-4.39, 8.11, 22.42], [-4.46, 6.22, 24.49], [6.67, 4.8, 24.68], [-2.27, 9.02, 26.11], [-4.34, 7.7, 26.84], [-0.0, 12.3, 7.51], [2.21, 4.46, 6.79], [2.21, 3.23, 9.09], [-0.0, 1.75, 9.15], [0.0, 0.0, 11.36], [2.22, 4.65, 11.36], [2.22, 3.19, 13.57], [0.0, 1.73, 13.57], [0.0, 0.0, 15.79], [2.22, 4.65, 15.79], [2.22, 3.19, 18.0], [0.0, 1.73, 18.0], [0.0, 0.0, 20.22], [2.22, 4.65, 20.22], [2.25, 3.17, 22.43], [0.01, 1.74, 22.43], [0.09, 0.24, 24.8], [2.34, 4.61, 24.68], [2.74, 3.23, 26.9], [0.2, 1.96, 27.02], [-0.0, 5.92, 7.51], [2.21, 10.85, 6.79], [2.21, 9.61, 9.09], [-0.0, 8.13, 9.15], [0.0, 6.38, 11.36], [2.22, 11.03, 11.36], [2.22, 9.57, 13.57], [0.0, 8.11, 13.57], [0.0, 6.38, 15.79], [2.22, 11.03, 15.79], [2.22, 9.57, 18.0], [0.0, 8.11, 18.0], [0.0, 6.38, 20.22], [2.22, 11.03, 20.22], [2.17, 9.56, 22.42], [-0.03, 8.08, 22.44], [-0.0, 6.13, 24.48], [2.08, 11.06, 24.59], [1.79, 9.62, 26.78], [-0.1, 7.78, 26.72], [4.43, 5.92, 7.51], [-2.22, 4.46, 6.79], [-2.22, 3.23, 9.09], [4.43, 8.13, 9.15], [4.43, 6.38, 11.36], [-2.22, 4.65, 11.36], [-2.22, 3.19, 13.57], [4.43, 8.11, 13.57], [4.43, 6.38, 15.79], [-2.22, 4.65, 15.79], [-2.22, 3.19, 18.0], [4.43, 8.11, 18.0], [4.43, 6.38, 20.22], [-2.22, 4.65, 20.22], [-2.23, 3.14, 22.39], [4.39, 8.1, 22.42], [4.39, 6.53, 24.73], [-2.25, 4.51, 24.64], [-2.31, 3.16, 26.94], [4.15, 8.24, 26.91], [0.38, 10.29, 49.22], [-3.74, 5.86, 48.07], [-0.78, 8.34, 48.07], [4.96, 3.91, 48.13], [-3.33, 8.36, 48.26], [-0.38, 5.84, 48.26], [-2.11, 10.29, 46.57], [0.89, 10.29, 46.48], [-0.66, 5.75, 45.03], [-3.61, 8.45, 45.03], [-0.7, 10.29, 45.08], [-0.62, 8.22, 45.1], [-3.57, 5.98, 45.09], [0.82, 10.29, 43.54], [-2.13, 10.29, 43.54], [-3.61, 5.77, 42.03], [-0.65, 8.42, 42.03], [5.26, 3.91, 42.03], [-3.61, 8.23, 42.03], [-0.65, 5.97, 42.03], [-2.13, 10.29, 40.52], [0.82, 10.29, 40.52], [-0.65, 5.77, 39.01], [-3.6, 8.42, 39.01], [-0.65, 10.29, 39.01], [-0.65, 8.23, 39.02], [-3.6, 5.97, 39.01], [0.82, 10.29, 37.5], [-2.13, 10.29, 37.5], [-3.61, 5.77, 36.0], [-0.65, 8.42, 36.0], [5.26, 3.91, 36.0], [-3.61, 8.23, 36.0], [-0.65, 5.97, 36.0], [-2.13, 10.29, 34.49], [0.82, 10.29, 34.49], [-0.65, 5.82, 33.02], [-3.63, 8.49, 32.96], [-0.7, 10.39, 32.95], [-0.63, 8.3, 32.84], [-3.59, 6.0, 33.02], [0.8, 10.42, 31.42], [-2.12, 10.48, 31.44], [-3.6, 5.9, 29.89], [-0.74, 8.44, 30.08], [4.98, 4.01, 29.94], [-3.4, 8.44, 30.11], [-0.56, 5.92, 30.03], [1.12, 10.36, 28.43], [-2.57, 3.91, 49.22], [2.17, 5.86, 48.07], [5.12, 8.34, 48.07], [2.01, 10.29, 48.13], [2.58, 8.36, 48.26], [5.53, 5.84, 48.26], [-5.06, 3.91, 46.57], [-2.07, 3.91, 46.48], [5.25, 5.75, 45.03], [2.3, 8.45, 45.03], [-3.65, 3.91, 45.08], [5.29, 8.22, 45.1], [2.34, 5.98, 45.09], [-2.13, 3.91, 43.54], [-5.08, 3.91, 43.54], [2.3, 5.77, 42.03], [5.26, 8.42, 42.03], [2.3, 10.29, 42.03], [2.3, 8.23, 42.03], [5.26, 5.97, 42.03], [-5.08, 3.91, 40.52], [-2.13, 3.91, 40.52], [5.25, 5.77, 39.01], [2.3, 8.42, 39.01], [-3.61, 3.91, 39.01], [5.25, 8.23, 39.02], [2.3, 5.97, 39.01], [-2.13, 3.91, 37.5], [-5.08, 3.91, 37.5], [2.3, 5.77, 36.0], [5.26, 8.42, 36.0], [2.3, 10.29, 36.0], [2.3, 8.23, 36.0], [5.26, 5.97, 36.0], [-5.08, 3.91, 34.49], [-2.13, 3.91, 34.49], [5.26, 5.8, 33.13], [2.27, 8.43, 33.0], [-3.63, 3.95, 33.0], [5.32, 8.25, 32.96], [2.28, 6.02, 33.3], [-2.07, 3.99, 31.56], [-4.91, 3.9, 31.37], [1.98, 6.06, 29.22], [5.27, 8.2, 30.15], [2.25, 10.29, 30.08], [2.44, 8.24, 30.28], [5.73, 5.77, 29.45], [-2.36, 3.83, 28.73], [3.34, 3.91, 49.22], [8.08, 5.86, 48.07], [2.17, 1.96, 48.07], [-0.95, 3.91, 48.13], [-0.38, 1.98, 48.26], [-6.29, 5.84, 48.26], [0.85, 3.91, 46.57], [3.84, 3.91, 46.48], [-6.56, 5.75, 45.03], [-0.65, 2.06, 45.03], [2.26, 3.91, 45.08], [2.34, 1.84, 45.1], [8.25, 5.98, 45.09], [3.78, 3.91, 43.54], [0.82, 3.91, 43.54], [-0.65, 12.15, 42.03], [2.3, 2.04, 42.03], [-0.65, 3.91, 42.03], [-0.65, 1.85, 42.03], [-6.56, 5.97, 42.03], [0.82, 3.91, 40.52], [3.78, 3.91, 40.52], [-6.56, 5.77, 39.01], [-0.65, 2.04, 39.01], [2.3, 3.91, 39.01], [2.3, 1.85, 39.02], [8.21, 5.97, 39.01], [3.78, 3.91, 37.5], [0.82, 3.91, 37.5], [-0.65, 12.15, 36.0], [2.3, 2.04, 36.0], [-0.65, 3.91, 36.0], [-0.65, 1.85, 36.0], [-6.56, 5.97, 36.0], [0.82, 3.91, 34.49], [3.78, 3.91, 34.49], [-6.55, 5.82, 33.03], [-0.64, 2.06, 33.04], [2.26, 4.02, 32.95], [2.4, 1.94, 32.86], [8.29, 6.01, 33.23], [3.81, 4.22, 31.5], [0.92, 4.02, 31.36], [-0.59, 12.24, 29.53], [2.2, 1.97, 30.09], [-0.82, 3.88, 30.07], [-0.56, 1.86, 30.37], [-6.24, 5.91, 30.17], [3.34, 3.92, 28.63]], "largest_force_eV_per_A": 0.065}, "notes_on_the_results": {"warnings": ["In the slab of Ba₂ZrO₄, the elements' potentials have shifted from the bulk's by amounts that differ by 0.32 eV, and their mean places its edges.", "Ba₂ZrO₄'s bare levels, and so the dipole, are those of its partly filled plane, and may be far from a real surface's. So may the line-up, where the crystals hardly bond."]}, "run_times": ["structure search with the learned potential PET-MAD and D3 (227 atoms): 424 s on 16 vCPUs (Intel Xeon).", "r²SCAN+rVV10 potentials and edges of a bulk crystal in our DFT code, 2 runs (4 to 7 atoms): 5 to 8 s each on 16 vCPUs (AMD EPYC).", "HSE06 band edges of a bulk crystal in our DFT code, 2 runs (4 to 7 atoms): 8 to 9 s each on 16 vCPUs (AMD EPYC).", "r²SCAN+rVV10 relaxation of a slab in our DFT code, 5 runs (80 to 227 atoms): 48 to 2,217 s each on 16 vCPUs (AMD EPYC, Intel Xeon).", "r²SCAN+rVV10 single point of a slab in our DFT code, 5 runs (80 to 227 atoms): 48 to 622 s each on 16 vCPUs (AMD EPYC, Intel Xeon)."]}